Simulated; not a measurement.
{"property": "how strain changes a point defect's energies", "host": "α-quartz", "formula": "SiO2", "defect": "N on a site of O paired with N on a site of O", "symbol": "N_O–N_O", "method": "Plane-wave PAW DFT, in a supercell of 144 sites with one k-point away from Γ, Gaussian smearing of 0.01 eV and no symmetry, at 0 K and without vibrations, dispersion or spin–orbit coupling. Each charge starts from its own lowest site, structure and spin, which a search of many sites, rebonded shapes and random moves had found in r²SCAN and HSE06, without strain and with an older build. HSE06 relaxed the atoms to 0.005 eV/Å without strain, and to 0.01 at each strain of the series. DD-r²SCAN and r²SCAN each moved the atoms again, without strain. Each method has its own lattice and elastic constants, and its cutoff's middle is 510 eV in HSE06, 570 eV in DD-r²SCAN and 570 eV in r²SCAN. DD-r²SCAN is a dielectric-dependent global hybrid on r²SCAN, whose 41.7% of exact exchange is the inverse of r²SCAN's optical permittivity. G₀W₀ gives only the slope of the host's gap, on r²SCAN's orbitals and lattice and among 4×4×2 k-points, and warned that its gap or screening isn't converged. Each relaxed cell was searched for lower electronic states, with an open shell's net spin held. A strained one starts from the unstrained structure and magnetic order, so another form may come lower under strain. Dipoles come from the stress less the perfect supercell's, averaged over the defect's own symmetry. Charged formation energies have Kumagai and Oba's correction, with r²SCAN's static permittivity and its slope in the strain. Their dipoles take the band edge's own slope, in place of the program's estimated offset.", "known_error": "Against measurements, and as a share of their mean size, HSE06 missed the volumes of 12 dopants in Si, Ge, GaAs and diamond by 20% on average, the pressure shifts of 16 levels in Si, Ge, GaAs and InP by 19%, and the traceless dipoles of 6 defects in Si and diamond by 26%, with every clear sign right. Most of those levels' shifts are largely the band's own. No other host was checked, and so no oxide or nitride.", "definitions": "Strain and stress are positive in tension. The conventional cell's a lies along x and its b in the plane of x and y, and tensors are listed as xx, yy, zz, yz, xz and xy. The elastic dipole is minus the formation energy's slope in the strain, with the atoms' chemical potentials fixed. The relaxation volume is that energy's slope in the pressure, where 1 Å³ is 6.24 meV/GPa. It's the crystal's change of volume at a fixed number of sites. An atom's listed neighbours are only its nearest, and may leave out bonds that are over about a tenth longer. A charged defect's values depend on where its electrons go, and have the Fermi level tied to the valence band's top unless they name the conduction band. Where a strain splits either edge, dipoles and slopes take its mean, while the series takes the highest valence state and the lowest conduction one. Under biaxial strain the crystal is a film on the named plane with a free face, and under uniaxial stress a bar along the named direction with free sides, both by linear elasticity. Slopes are for the printed orientation under each equivalent plane or direction. The series takes at each sign the one that lowers the energy most, as if the defect could turn. The values hold only for the printed form and its copies under the host's symmetry. Any form on an unlike site or along an unlike bond wasn't strained, though it can lie close in energy and have slopes of the other sign.", "notes": ["In this host relaxation volumes, and the slopes that follow from them, can depend on the supercell's size. In r²SCAN a larger supercell changed 5 of 14 tested states' relaxation volumes in this host by 12 to 26%.", "In HSE06's lowest form at the charge +1, each N also has 2 Si at 1.82 to 1.89 Å.", "A charged state's volume from the pressure series' energies is rough in this host. A level that involves a strongly relaxed state can depend on the cell. ", "By the search it can also take the charge -2, -1, 0, +2 and +3, at which it wasn't strained.", "All the methods share a supercell and k-point that needn't have the host's symmetry. Where an unpaired electron has nearly equal orbitals to choose from, that can pick one or turn the dipole.", "In HSE06 even the far atoms around the charge +1 moved by a mean 0.14 Å, so its dipole probably depends on the supercell."], "host_crystal": {"space_group": "P3_221", "a_b_c_Å": {"HSE06": [4.982, 4.982, 5.467], "DD-r²SCAN": [4.904, 4.904, 5.392], "r²SCAN": [4.919, 4.919, 5.416]}, "volume_per_atom_Å3": {"HSE06": 13.06, "DD-r²SCAN": 12.48, "r²SCAN": 12.61}, "bulk_modulus_GPa": {"HSE06": 32, "DD-r²SCAN": 36, "r²SCAN": 38}, "elastic_constants_in_HSE06_GPa": {"C11": 87, "C12": -3, "C13": 7, "C14": 20, "C24": -20, "C33": 94, "C44": 55, "C56": 20, "C66": 45}, "band_gap_eV": {"HSE06": 7.7, "DD-r²SCAN": 10.63, "r²SCAN": 6.61}, "gap_under_pressure_meV_per_GPa": {"HSE06": 105.0, "DD-r²SCAN": 129.0, "r²SCAN": 93.1, "G₀W₀": 77.2}, "dipole_to_add_per_unit_charge_for_the_conduction_band_in_HSE06_eV": [3.5, 3.5, 3.0, 0.0, 0.0, 0.0]}, "states": [{"charge": 1, "net_spin_μB": 1, "structure_in_HSE06": {"point_group_within_0.04_Å": "1", "in_words": "One N lies between the sites, with 1 N at 1.38 Å. A second has the same distances. A site of O, which in the perfect crystal has 2 neighbours at a mean 1.61 Å, is empty, with 2 Si at 1.82 to 1.92 Å from its middle. A site of O, which in the perfect crystal has 2 neighbours at a mean 1.61 Å, is empty, with 1 Si at 1.41 Å and 1 Si at 1.84 Å from its middle. The host's other largest moves are O by 0.64 Å, O by 0.55 Å, O by 0.52 Å and O by 0.48 Å. The largest moments, in μB, are 0.42 on N and 0.40 on N.", "nearest_atoms_Å": ["N 0.38 0.08 -0.26", "N -0.76 -0.26 0.43", "Si -2.56 -0.48 -0.12", "Si 0.23 1.29 -1.68", "Si -0.27 -0.99 2.02", "Si 1.84 -0.97 0.26", "O 1.55 1.93 -2.38", "O -3.60 -0.73 1.10", "O 1.11 -1.65 1.53", "O 0.86 3.64 -4.37"]}, "Bader_charges_and_volumes_in_HSE06": "N -1.19 e and 15.2 Å³; N -1.20 e and 14.5 Å³; the perfect host's O -1.68 e and 18.2 Å³; the perfect host's Si +3.35 e and 2.7 Å³", "elastic_dipole_eV": {"HSE06": [-15.3, -3.0, -4.9, 6.0, 1.5, -2.6], "DD-r²SCAN": [-13.9, -2.8, -3.5, 5.7, 1.6, -2.0], "r²SCAN": [-12.4, -2.3, -2.6, 5.4, 1.9, -1.9]}, "relaxation_volume_Å3": {"HSE06": -39.8, "DD-r²SCAN": -31.1, "r²SCAN": -25.4}, "relaxation_volume_with_the_Fermi_level_at_the_conduction_band_Å3": {"HSE06": -23.0, "DD-r²SCAN": -10.5, "r²SCAN": -10.5}, "slopes_of_the_formation_energy": {"meV_per_%_of_biaxial_strain": {"(0 0 1)": {"HSE06": 176, "DD-r²SCAN": 162, "r²SCAN": 141}}, "meV_per_%_of_strain_under_uniaxial_stress": {"[1 0 0]": {"HSE06": 171, "DD-r²SCAN": 156, "r²SCAN": 136}, "[1 1 0]": {"HSE06": 69, "DD-r²SCAN": 51, "r²SCAN": 45}, "[0 1 0]": {"HSE06": 13, "DD-r²SCAN": -1, "r²SCAN": -4}}}}], "agreement_of_the_methods": "Each of the defect's volumes and slopes has 3 methods. Of the 6 that aren't close to zero, they differ on the sign of 1 (the uniaxial slope for the charge +1 on [0 1 0]), and their range is a median 36% of the largest size.", "series_in_HSE06": {"hydrostatic_pressure": {"volume_change_%": [-1.5, 0.0, 1.5], "pressure_GPa": [0.52, 0.0, -0.45], "band_gap_eV": [7.754, 7.702, 7.649], "charge_+1": {"change_in_formation_energy_meV": [-116, 0, 136], "the_same_at_the_conduction_band_meV": [-64, 0, 82], "mean_distance_from_N_to_its_1_nearest_N_Å": [1.379, 1.381, 1.383]}}, "biaxial_strain_on_(0 0 1)": {"strain_%": [-2.0, -1.0, 0.0, 1.0, 2.0], "stress_GPa": [-1.82, -0.88, 0.0, 0.78, 1.53], "volume_change_per_unit_strain": 1.85, "band_gap_eV": [7.834, 7.768, 7.702, 7.633, 7.55], "rise_of_the_valence_top_beyond_its_mean_slope_meV": [-1, -1, 0, 4, 21], "charge_+1": {"change_in_formation_energy_meV": [-338, -173, 0, 196, 457], "the_same_at_the_conduction_band_meV": [-206, -107, 0, 126, 305], "mean_distance_from_N_to_its_1_nearest_N_Å": [1.376, 1.379, 1.381, 1.384, 1.389]}}, "uniaxial_stress_along_[1 0 0]_unless_another_is_named": {"strain_%": [-1.0, 0.0, 1.0], "stress_GPa": [-0.8, 0.0, 0.8], "volume_change_per_unit_strain": 0.89, "band_gap_eV": [7.733, 7.702, 7.657], "rise_of_the_valence_top_beyond_its_mean_slope_meV": [0, 0, 13], "charge_+1": {"direction": ["[1 0 0]", null, "[0 1 0]"], "change_in_formation_energy_meV": [-163, 0, 30], "the_same_at_the_conduction_band_meV": [-133, 0, -16], "mean_distance_from_N_to_its_1_nearest_N_Å": [1.379, 1.381, 1.382]}}}, "run_times": ["HSE06 relaxation and search for lower states of the perfect supercell, in the DFT code (144 atoms): 24 s on one H200.", "HSE06 relaxation and search for lower states, in the DFT code (144 atoms): 26 s on one H100.", "HSE06 relaxations and searches for lower states under strain of the perfect supercell, in the DFT code (144 atoms): 37 s on one H100.", "HSE06 relaxations and searches for lower states under strain of the perfect supercell, in the DFT code, 3 runs (144 atoms): 38 to 68 s each on one H200.", "HSE06 relaxations and searches for lower states under strain, in the DFT code (144 atoms): 132 s on one H100.", "DD-r²SCAN relaxation and search for lower states of the perfect supercell, in the DFT code (144 atoms): 47 s on one H200.", "DD-r²SCAN relaxation and search for lower states, in the DFT code (144 atoms): 38 s on one H100.", "r²SCAN relaxation and search for lower states of the perfect supercell, in the DFT code (144 atoms): 97 s on 8 vCPUs (AMD EPYC).", "r²SCAN relaxation and search for lower states, in the DFT code (144 atoms): 532 s on 8 vCPUs (AMD EPYC 9755)."]}